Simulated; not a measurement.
{"series": "Pairs of an interstitial O with a defect between the sites in β-Ga2O3, at the charge +2", "what_changes": "the partner", "about": "These values are gathered from the members' own records, and the series may have further members that aren't given here. A pair of members is compared in the methods that have both. The methods disagree on it if two put it in opposite orders, each by more than any stated margin, and it's otherwise too close to tell if one is within that margin. Signs are counted likewise. A percentage is null where the mean size is within the margin. Agreement between methods doesn't show that they're right.", "quantities": [{"quantity": "the relaxation volume with the Fermi level tied to the conduction band's edge, in Å³", "methods_and_checks": ["Plane-wave PAW DFT, from supercells' stresses, with each method on its own lattice. Against measurements, and as a share of their mean size, HSE06 missed the volumes of 12 dopants in Si, Ge, GaAs and diamond by 20% on average, the pressure shifts of 16 levels in Si, Ge, GaAs and InP by 19%, and the traceless dipoles of 6 defects in Si and diamond by 26%, with every clear sign right. Most of those levels' shifts are largely the band's own. No other host was checked, and so no oxide or nitride."], "members": [{"member": "an interstitial H", "note": "In the search this pair lay above its separated parts at every Fermi level, so it isn't bound, and would last only while they can't move.", "HSE06": 27.1, "DD-r²SCAN": 26.2, "r²SCAN": 26.0}, {"member": "an interstitial O", "HSE06": 30.6, "DD-r²SCAN": 29.3, "r²SCAN": 30.0}], "agreement": {"margin": 0.7, "all methods": {"on_each_member's_sign": {"agree": 2, "disagree": 0}, "on_each_pair's_order": {"agree": 1, "disagree": 0}}, "DD-r²SCAN against HSE06": {"on_each_member's_sign": {"agree": 2, "disagree": 0}, "on_each_pair's_order": {"agree": 1, "disagree": 0}, "mean_difference": -1.1, "mean_absolute_difference_as_percent_of_the_mean_size": 3.8, "mean_absolute_difference_in_changes_between_members_as_percent_of_their_mean_size": 11.4}, "r²SCAN against HSE06": {"on_each_member's_sign": {"agree": 2, "disagree": 0}, "on_each_pair's_order": {"agree": 1, "disagree": 0}, "mean_difference": -0.85, "mean_absolute_difference_as_percent_of_the_mean_size": 2.9, "mean_absolute_difference_in_changes_between_members_as_percent_of_their_mean_size": 14.3}}}]}